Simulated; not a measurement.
{"material": "Fm-3m HoS(100) on R-3m RbHoS₂(10-11)", "family": "metals on semiconductors and insulators", "design": {"substrate": "RbHoS2", "film": "HoS", "fit": 1}, "method": "One abrupt interface between two stoichiometric slabs in vacuum, at 0 K, with the film strained to the substrate. Indices are on the axes of each space group's standard setting. Each crystal was relaxed beforehand in r²SCAN+rVV10 in VASP. The learned potential PET-MAD ranked its faces and endings, and with D3 chose the arrangement, and but for magnetic metals and some other magnets set the film's thinning and inner displacements and each slab's far face, which DFT holds as they are. r²SCAN+rVV10 in our DFT code (PAW, 480 eV, dipole correction) relaxed up to 6 Å on each side of the interface, and the same atoms of each slab alone, for up to three pairs of endings. The values are those of the pair with the highest work of separation less the cost of its two cuts, which is the potential's less what the bare slabs gain in DFT. Band edges are those of the unstrained bulk crystals in HSE06, plus any spin–orbit shift from r²SCAN in VASP, lined up by the atoms' potentials in each slab's middle, and followed to the interface along any field there.", "check_against_measurements": {"summary": "The barriers were compared with published measurements on 249 pairs, whatever face was measured and with a pair's two barriers related by its measured gap, and were 0.45 eV off for electrons and 0.53 for holes (root mean square), with the largest misses on wide gaps. Their differences between two substrates under one metal beat predicting none, though for electrons only narrowly without the gaps of over 5 eV, but those between two metals on one substrate didn't: they were 0.44 eV off against 0.38, though 70% of those measured at 0.2 eV or more had the right sign. The works were compared with those of 62 pairs, mostly from liquid drops on ceramics or glass and then raised by 28% (the median by which the solid metals' calculated surface energies exceed their liquids' measured surface tensions), and were 0.76 J/m² too high on average, most of all on nitrides, SiC and diamond, and their differences were worse than predicting none (1.04 against 0.54 J/m²). The dipole is unchecked. Where two metals' barriers were calculated to differ by 0.65 eV or more, the measured difference was typically a third of that, so a ranking of metals is the calculation's, and may not hold in real contacts. The 25 electron barriers that were calculated at 0.6 eV or less, with 1.5 eV or more for holes, were 0.5 eV too low on average. About a fifth of the library was added after this comparison: most of its magnets, ordered alloys and semimetals, every crystal of over 24 atoms, and those with Pr, Nd or a noble gas. Eleven electron barriers with those metals, seven of them Cr's, were then 0.77 eV off, or 0.43 without Cr on BN, which was 2.2 eV too low. Three more were stopped unfinished.", "properties": {"electron barrier": {"bar": "missed, with an error in a change of substrate of 0.63 eV, against a bar of 0.40 and 1.31 for predicting no change", "least_change_taken_as_resolved": "0.65 eV"}, "hole barrier": {"bar": "missed, with an error in a change of substrate of 0.80 eV, against a bar of 0.40 and 1.71 for predicting no change", "least_change_taken_as_resolved": "0.8 eV"}}, "failed": {"a barrier's change between two metals on one substrate": "an error of 0.44 eV, against a bar of 0.40 and 0.38 for predicting no change", "work of separation": "an error in a change of 1.04 J/m², against a bar of 0.45 and 0.54 for predicting no change"}}, "warnings": ["The 4f electrons of Ho are held in the core, as for a trivalent atom, by pslibrary's PAW files with an added f projector that was set by agreement with VASP.", "Nothing tests how far the two crystals would react in time, or whether this interface could be grown. Other faces, endings or oxygen contents can give very different values."], "caution": "Some of these results are doubtful; see the notes after them.", "substrate": {"formula": "RbHoS2", "space_group": "R-3m", "lattice_lengths_A": [4.022, 4.022, 22.815], "face": "(10-11)", "cells_in_the_ending": 2, "outer_planes_before_relaxing": "Rb, S₂ at 0.8 Å, Ho₂ at 1.7 Å, S₂ at 2.6 Å", "on_the_relaxed_bare_face": "each element's outermost atom lies at a depth of 0.0 Å for Rb, 1.0 Å for S and 2.1 Å for Ho", "hse06_gap_eV": 3.16, "r2scan_rvv10_gap_without_spin_orbit_coupling_eV": 2.62, "spin_orbit_coupling_included": true, "bare_ionisation_energy_eV": 4.75, "bare_electron_affinity_eV": 1.6}, "film": {"formula": "HoS", "space_group": "Fm-3m", "lattice_lengths_A": [5.457, 5.457, 5.457], "face": "(100)", "cells_in_the_ending": 1, "outer_planes_before_relaxing": "HoS, HoS at 2.7 Å", "on_the_relaxed_bare_face": "each element's outermost atom lies at a depth of 0.0 Å for S and 0.3 Å for Ho", "note": "The lattice lengths are the unstrained crystal's, and the bare levels the strained film's.", "bare_work_function_eV": 2.35}, "fit": "8 cells of HoS(100) on 4 of RbHoS₂(10-11), with [01-1] along [01-1-1], in 123.8 Å² and 176 atoms; the film is strained by +3.1% and +0.8% in the plane and −0.3% along its normal", "values": {"electron_barrier_eV": 0.09, "hole_barrier_eV": 3.07, "work_of_separation_J_per_m2": 0.49, "shortest_distance_across_A": 2.78, "interface_dipole_eV": 0.67}, "standard_errors": {"electron_barrier_eV": 0.2, "hole_barrier_eV": 0.2, "interface_dipole_eV": 0.2}, "definitions": {"electron_barrier_eV": "The substrate's conduction edge less the Fermi level.", "hole_barrier_eV": "The Fermi level less the substrate's valence edge.", "work_of_separation_J_per_m2": "The energy to part the interface into two relaxed slabs, with the film still strained.", "shortest_distance_across_A": "The shortest distance between an atom of the substrate and one of the film.", "interface_dipole_eV": "How far joining raises the film's levels against the substrate's, from where a common vacuum level puts them.", "standard_errors": "Rough allowances for tied endings, a field in a slab, charge in r²SCAN's bands or a semimetal's gap on the k-mesh. They aren't statistical, and leave out the method's own error."}, "search": ["the learned potential PET-MAD, with D3's dispersion, relaxed 32 placings, and has a work of separation of 0.54 J/m² for this one", "RbHoS₂(10-11) is made neutral by a partly filled outer plane, and ends, before relaxing and in 2 cells of its face, in Rb, S₂ at 0.8 Å, Ho₂ at 1.7 Å, S₂ at 2.6 Å", "HoS ends, before relaxing and in one cell of its face, in HoS, HoS at 2.7 Å", "the potential has no spin, and was given Y in place of Ho"], "other_endings": [], "bonding": "shortest distance across 2.78 Å (Ho–S, the film's atom first); contacts within 1.17 times their covalent radii and 0.7 Å of both atoms' shortest: Ho–S 3.2 per nm² at 2.78–3.01 Å, S–Rb 1.6 per nm² at 2.99–3.18 Å, Ho–Rb 1.6 per nm² at 3.23–3.65 Å", "structure": {"cell_A": [[-2.011, 7.693, 0.0], [-14.079, -7.693, 0.0], [0.0, 0.0, 48.0]], "symbols": "Rb S S Ho Ho S S Rb Rb S S Ho Ho S S Rb Rb S S Ho Ho S S Rb Rb S S Ho Ho S S Rb Rb S S Ho Ho S S Rb Rb S S Ho Ho S S Rb Rb S S Ho Ho S S Rb Rb S S Ho Ho S S Rb Rb S S Ho Ho S S Rb Rb S S Ho Ho S S Rb Rb S S Ho Ho S S Rb Rb S S Ho Ho S S Rb Ho S Ho S Ho S Ho S Ho S Ho S Ho S Ho S Ho S Ho S Ho S Ho S Ho S Ho S Ho S Ho S Ho S Ho S Ho S Ho S Ho S Ho S Ho S Ho S Ho S Ho S Ho S Ho S Ho S Ho S Ho S Ho S Ho S Ho S Ho S Ho S Ho S Ho S Ho S Ho S", "substrate_atoms": 96, "positions_from_the_learned_potential_A": [[-6.06, 4.8, 6.84], [-2.04, -0.65, 7.86], [-6.0, -0.59, 7.82], [-8.06, 0.69, 8.93], [-4.01, 0.75, 8.98], [-6.05, 2.54, 9.65], [-1.99, 2.48, 9.71], [-3.97, 4.96, 10.4], [-6.08, -2.71, 10.38], [-2.0, 7.47, 11.42], [-4.03, -0.22, 11.43], [-6.04, 1.5, 12.27], [-2.01, 1.48, 12.28], [-4.02, 3.1, 13.21], [-8.04, 3.1, 13.21], [-2.01, 5.59, 14.01], [-4.02, -2.1, 14.01], [-6.03, 0.38, 14.8], [-2.01, 0.38, 14.8], [-4.02, 2.01, 15.73], [-8.04, 2.01, 15.73], [-2.01, 3.63, 16.66], [-6.03, 3.63, 16.66], [-6.03, -1.58, 17.45], [-4.02, 6.12, 17.45], [-4.02, 0.91, 18.25], [-8.04, 0.91, 18.25], [-2.01, 2.53, 19.17], [-6.03, 2.53, 19.17], [-8.04, 4.16, 20.1], [-4.02, 4.16, 20.1], [-4.02, -1.05, 20.9], [-2.01, 6.64, 20.9], [-2.01, 1.43, 21.69], [-6.03, 1.43, 21.69], [-8.03, 3.04, 22.58], [-4.02, 3.07, 22.58], [-6.04, 4.74, 23.6], [-2.01, 4.73, 23.56], [-1.92, -0.47, 24.43], [-6.1, -0.53, 24.33], [-8.01, 1.88, 25.17], [-3.97, 2.02, 25.17], [-6.03, 3.58, 25.99], [-1.99, 3.78, 26.04], [-4.08, 5.13, 27.13], [-6.07, -2.83, 27.2], [-4.22, -0.29, 27.17], [-12.09, -2.89, 6.84], [-10.09, -0.65, 7.86], [-14.05, -0.59, 7.82], [-14.09, -7.01, 8.93], [-12.06, 0.75, 8.98], [-12.08, -5.16, 9.65], [-10.04, 2.48, 9.71], [-10.01, -2.73, 10.4], [-14.13, -2.71, 10.38], [-8.03, -0.22, 11.42], [-12.08, -0.22, 11.43], [-12.07, -6.19, 12.27], [-10.05, 1.48, 12.28], [-10.06, -4.59, 13.21], [-14.08, -4.59, 13.21], [-8.04, -2.1, 14.01], [-12.07, -2.1, 14.01], [-14.08, 0.38, 14.8], [-10.06, 0.38, 14.8], [-12.07, 2.01, 15.73], [-14.08, -5.69, 15.73], [-8.04, -4.06, 16.66], [-12.07, -4.06, 16.66], [-14.08, -1.58, 17.45], [-10.06, -1.58, 17.45], [-12.07, 0.91, 18.25], [-14.08, -6.78, 18.25], [-10.06, 2.53, 19.17], [-12.07, -5.16, 19.17], [-14.08, -3.54, 20.1], [-10.06, -3.54, 20.1], [-12.07, -1.05, 20.9], [-8.04, -1.05, 20.9], [-10.06, 1.43, 21.69], [-12.07, -6.26, 21.69], [-14.09, -4.63, 22.58], [-10.07, -4.65, 22.56], [-12.06, -2.94, 23.58], [-8.04, -3.01, 23.58], [-9.95, -0.54, 24.3], [-14.21, -0.48, 24.4], [-14.13, -5.68, 25.26], [-12.1, 1.89, 25.08], [-12.11, -4.09, 25.95], [-8.02, -4.18, 25.95], [-10.04, -3.1, 27.35], [-14.07, -2.46, 27.12], [-11.77, -0.3, 27.23], [-9.74, -4.36, 40.87], [-12.13, -2.91, 41.16], [-12.13, -2.91, 38.31], [-9.74, -4.35, 38.25], [-9.74, -4.36, 35.54], [-12.13, -2.91, 35.54], [-12.13, -2.92, 32.82], [-9.74, -4.35, 32.73], [-9.78, -4.25, 29.96], [-12.15, -2.89, 30.09], [-10.75, -0.51, 40.87], [-13.14, 0.94, 41.16], [-13.14, 0.93, 38.31], [-10.75, -0.51, 38.25], [-10.75, -0.51, 35.54], [-13.14, 0.93, 35.54], [-13.14, 0.93, 32.74], [-10.76, -0.5, 32.89], [-10.69, -0.54, 30.33], [-13.13, 0.92, 29.89], [-13.51, -5.32, 40.87], [-1.82, 3.82, 41.16], [-1.82, 3.82, 38.31], [-13.51, -5.32, 38.25], [-13.51, -5.32, 35.54], [-1.82, 3.82, 35.54], [-1.82, 3.79, 32.76], [-13.51, -5.32, 32.81], [-13.53, -5.32, 30.18], [-1.82, 3.75, 29.95], [-14.52, -1.47, 40.87], [-0.82, -0.03, 41.16], [-0.82, -0.03, 38.31], [-14.52, -1.47, 38.25], [-14.52, -1.47, 35.54], [-0.82, -0.03, 35.54], [-0.83, -0.02, 32.75], [-14.54, -1.47, 32.71], [-14.53, -1.57, 29.91], [-0.82, -0.04, 29.9], [-3.2, 1.41, 40.87], [-5.59, 2.86, 41.16], [-5.59, 2.86, 38.31], [-3.21, 1.42, 38.25], [-3.21, 1.41, 35.54], [-5.59, 2.86, 35.54], [-5.58, 2.83, 32.73], [-3.21, 1.41, 32.87], [-3.19, 1.41, 30.28], [-5.6, 2.8, 29.85], [-4.21, 5.26, 40.87], [-4.59, -0.99, 41.16], [-4.59, -0.99, 38.31], [-4.21, 5.26, 38.25], [-4.21, 5.26, 35.54], [-4.59, -0.99, 35.54], [-4.59, -0.96, 32.82], [-4.21, 5.26, 32.73], [-4.18, 5.19, 29.94], [-4.59, -0.99, 30.08], [-6.98, 0.45, 40.87], [-9.36, 1.9, 41.16], [-9.36, 1.89, 38.31], [-6.98, 0.45, 38.25], [-6.98, 0.45, 35.54], [-9.36, 1.89, 35.54], [-9.37, 1.88, 32.73], [-6.98, 0.46, 32.85], [-7.02, 0.47, 30.25], [-9.42, 1.89, 29.82], [-7.98, 4.3, 40.87], [-8.36, -1.95, 41.16], [-8.36, -1.95, 38.31], [-7.98, 4.3, 38.25], [-7.98, 4.3, 35.54], [-8.36, -1.95, 35.54], [-8.36, -1.93, 32.82], [-7.98, 4.3, 32.73], [-8.0, 4.3, 29.93], [-8.32, -1.91, 30.08]], "relaxed_positions_A": [[-6.06, 4.8, 6.84], [-2.04, -0.65, 7.86], [-6.0, -0.59, 7.82], [-8.06, 0.69, 8.93], [-4.01, 0.75, 8.98], [-6.05, 2.54, 9.65], [-1.99, 2.48, 9.71], [-3.97, 4.96, 10.4], [-6.08, -2.71, 10.38], [-2.0, 7.47, 11.42], [-4.03, -0.22, 11.43], [-6.04, 1.5, 12.27], [-2.01, 1.48, 12.28], [-4.02, 3.1, 13.21], [-8.04, 3.1, 13.21], [-2.01, 5.59, 14.01], [-4.02, -2.1, 14.01], [-6.03, 0.38, 14.8], [-2.01, 0.38, 14.8], [-4.02, 2.01, 15.73], [-8.04, 2.01, 15.73], [-2.01, 3.63, 16.66], [-6.03, 3.63, 16.66], [-6.03, -1.58, 17.45], [-4.02, 6.12, 17.45], [-4.02, 0.91, 18.25], [-8.04, 0.91, 18.25], [-2.01, 2.53, 19.17], [-6.03, 2.53, 19.17], [-8.04, 4.16, 20.1], [-4.02, 4.16, 20.1], [-4.02, -1.05, 20.9], [-2.01, 6.64, 20.9], [-2.01, 1.43, 21.69], [-6.03, 1.43, 21.69], [-8.03, 3.03, 22.59], [-4.01, 3.06, 22.59], [-6.04, 4.72, 23.59], [-2.02, 4.71, 23.55], [-1.91, -0.48, 24.45], [-6.1, -0.54, 24.35], [-8.02, 1.89, 25.15], [-3.99, 2.02, 25.12], [-6.03, 3.58, 25.96], [-2.0, 3.75, 26.02], [-4.08, 5.07, 27.11], [-6.06, -2.84, 27.16], [-4.17, -0.3, 27.14], [-12.09, -2.89, 6.84], [-10.09, -0.65, 7.86], [-14.05, -0.59, 7.82], [-14.09, -7.01, 8.93], [-12.06, 0.75, 8.98], [-12.08, -5.16, 9.65], [-10.04, 2.48, 9.71], [-10.01, -2.73, 10.4], [-14.13, -2.71, 10.38], [-8.03, -0.22, 11.42], [-12.08, -0.22, 11.43], [-12.07, -6.19, 12.27], [-10.05, 1.48, 12.28], [-10.06, -4.59, 13.21], [-14.08, -4.59, 13.21], [-8.04, -2.1, 14.01], [-12.07, -2.1, 14.01], [-14.08, 0.38, 14.8], [-10.06, 0.38, 14.8], [-12.07, 2.01, 15.73], [-14.08, -5.69, 15.73], [-8.04, -4.06, 16.66], [-12.07, -4.06, 16.66], [-14.08, -1.58, 17.45], [-10.06, -1.58, 17.45], [-12.07, 0.91, 18.25], [-14.08, -6.78, 18.25], [-10.06, 2.53, 19.17], [-12.07, -5.16, 19.17], [-14.08, -3.54, 20.1], [-10.06, -3.54, 20.1], [-12.07, -1.05, 20.9], [-8.04, -1.05, 20.9], [-10.06, 1.43, 21.69], [-12.07, -6.26, 21.69], [-14.09, -4.64, 22.6], [-10.07, -4.66, 22.57], [-12.06, -2.96, 23.56], [-8.04, -3.02, 23.55], [-9.96, -0.54, 24.33], [-14.21, -0.48, 24.43], [-14.12, -5.66, 25.2], [-12.09, 1.91, 25.05], [-12.11, -4.07, 25.94], [-8.03, -4.15, 25.91], [-10.03, -3.06, 27.28], [-14.07, -2.49, 27.08], [-11.79, -0.27, 27.22], [-9.74, -4.36, 40.73], [-12.13, -2.92, 41.02], [-12.13, -2.92, 38.17], [-9.74, -4.36, 38.1], [-9.74, -4.37, 35.39], [-12.13, -2.92, 35.39], [-12.12, -2.91, 32.7], [-9.73, -4.36, 32.63], [-9.78, -4.23, 29.9], [-12.15, -2.9, 30.01], [-10.74, -0.52, 40.73], [-13.13, 0.93, 41.02], [-13.13, 0.92, 38.17], [-10.74, -0.52, 38.1], [-10.74, -0.52, 35.39], [-13.13, 0.92, 35.39], [-13.12, 0.92, 32.64], [-10.76, -0.51, 32.78], [-10.69, -0.56, 30.25], [-13.13, 0.91, 29.85], [-13.51, -5.33, 40.73], [-1.82, 3.81, 41.02], [-1.82, 3.81, 38.17], [-13.51, -5.33, 38.1], [-13.51, -5.33, 35.39], [-1.82, 3.81, 35.39], [-1.83, 3.78, 32.64], [-13.5, -5.33, 32.69], [-13.54, -5.32, 30.09], [-1.82, 3.76, 29.86], [-14.51, -1.48, 40.73], [-0.81, -0.04, 41.02], [-0.81, -0.04, 38.17], [-14.51, -1.48, 38.1], [-14.51, -1.48, 35.39], [-0.81, -0.04, 35.39], [-0.84, -0.03, 32.64], [-14.53, -1.48, 32.64], [-14.55, -1.57, 29.91], [-0.82, -0.04, 29.84], [-3.2, 1.41, 40.73], [-5.59, 2.85, 41.02], [-5.59, 2.85, 38.17], [-3.2, 1.41, 38.1], [-3.2, 1.4, 35.39], [-5.59, 2.85, 35.39], [-5.58, 2.83, 32.63], [-3.2, 1.4, 32.75], [-3.18, 1.44, 30.19], [-5.6, 2.81, 29.77], [-4.21, 5.25, 40.73], [-4.58, -1.0, 41.02], [-4.58, -1.0, 38.17], [-4.21, 5.25, 38.1], [-4.21, 5.25, 35.39], [-4.58, -1.0, 35.39], [-4.58, -0.97, 32.7], [-4.21, 5.25, 32.65], [-4.17, 5.19, 29.92], [-4.59, -0.98, 30.02], [-6.97, 0.44, 40.73], [-9.36, 1.89, 41.02], [-9.36, 1.89, 38.17], [-6.97, 0.44, 38.1], [-6.97, 0.44, 35.39], [-9.36, 1.89, 35.39], [-9.37, 1.86, 32.6], [-6.97, 0.45, 32.73], [-7.04, 0.48, 30.14], [-9.42, 1.89, 29.74], [-7.98, 4.29, 40.73], [-8.35, -1.96, 41.02], [-8.35, -1.96, 38.17], [-7.98, 4.29, 38.1], [-7.98, 4.29, 35.39], [-8.35, -1.96, 35.39], [-8.38, -1.92, 32.69], [-7.98, 4.29, 32.64], [-8.0, 4.31, 29.89], [-8.32, -1.91, 29.98]], "largest_force_eV_per_A": 0.052}, "notes_on_the_results": {"known_limit": "Against measurements of liquid metals on crystals with a gap, this method's works of separation did worse than predicting no change. They are those of ideal, clean faces, and can be many times the measured ones, above all on diamond, SiC and nitrides. Where our DFT code holds a lanthanide's 4f shell in the core, it uses pslibrary's PAW files with an added f projector. That projector was set by agreement with VASP, so a repeat in VASP isn't wholly independent. ", "warnings": ["RbHoS₂'s bare levels, and so the dipole, are those of its partly filled plane, and may be far from a real surface's. So may the line-up, where the crystals hardly bond.", "The Fermi level has reached r²SCAN's own conduction band, whose carriers hold it back, so the barriers are less sure. The edges are read just behind the relaxed atoms."]}, "run_times": ["structure search with the learned potential PET-MAD and D3 (176 atoms): 181 s on 16 vCPUs (AMD EPYC).", "r²SCAN+rVV10 potentials and edges of a bulk crystal in our DFT code (4 atoms): 5 s on 16 vCPUs (AMD EPYC).", "HSE06 band edges of a bulk crystal in our DFT code (4 atoms): 28 s on 16 vCPUs (Intel Xeon).", "r²SCAN+rVV10 relaxation of a slab in our DFT code, 3 runs (80 to 176 atoms): 42 to 396 s each on 16 vCPUs (AMD EPYC).", "r²SCAN+rVV10 single point of a slab in our DFT code, 3 runs (80 to 176 atoms): 73 to 343 s each on 16 vCPUs (AMD EPYC, Intel Xeon)."]}